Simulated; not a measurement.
{"formula": "Ba2AgGe3", "space_group": "Fddd", "property": "orbital make-up of the electronic states", "method": {"name": "r²SCAN, with Löwdin's projections of the states", "program": "our DFT code", "known_error": "In our tests on 61 crystals, our DFT code and VASP agreed within 0.05 eV on a centre and 1 point on a share nine times in ten, but another choice of orbitals often changes a share by 10 to 60% of itself, and typically moves a centre by 0.1 eV, or by 0.3 for an early metal's d and 0.7 for a metal's p."}, "notes": ["Our DFT code projects the states on free atoms' orbitals, made orthogonal by Löwdin's method, and our own script averages over energy, so counts and shares are approximate.", "A shell's centre is the mean energy of the middle 80% of its filled states, over all its element's atoms, and its marks are the means around their 10% and 90% points. Its count includes its share of the bonds, so a formally empty shell has one too.", "Energies are from the Fermi level, and states are counted down to −12 eV, or −17 for Ba 5p, Ge 4s and Ge 4p. A shell may have gaps between its marks, so its centre is a mean and needn't be a level. Weight in a distant band can pull a mark far out, and the centre too.", "Densities of states are of both spins, and are converged to about 5%, except beside narrow peaks and in dips. Those at the Fermi level are averaged over about 0.1 eV, so beside a steep edge they take in its tail.", "The rest of the states lies in shells that aren't named, such as most elements' outer s, or in no orbital, as between the atoms. Most metals' empty p shells aren't projected on, so their neighbours' counts and shares take in part of that weight.", "The empty d shell of Ba is projected on for the shares, and not for the counts.", "The d shell of Ba is wide enough to take in part of the neighbours' states, so its weight at the Fermi level can be too high.", "These states are calculated without spin–orbit coupling, which would split Ba 5p."], "caution": "The crystal's structure or ground state is in some doubt; see the notes after the results.", "structure": {"origin_choice": 2, "cell": {"a": 8.871, "b": 15.368, "c": 19.764}, "sites": [["Ba", "16g", 0.125, 0.125, 0.001], ["Ba", "16g", 0.125, 0.125, 0.5007], ["Ag", "16f", 0.125, 0.2918, 0.125], ["Ge", "16f", 0.125, 0.4623, 0.125], ["Ge", "32h", 0.1182, 0.2938, 0.8805]], "relaxed_in": "r²SCAN", "starting_structure": "a guess, made by putting other elements into another crystal's structure, and relaxing or resizing it with learned potentials"}, "values": {"filled_shells": {"Ba 5p": {"electrons_per_atom": 6.0, "centre_eV": -13.83, "lower_mark_eV": -14.1, "upper_mark_eV": -13.2}, "Ag 4d": {"electrons_per_atom": 9.8, "centre_eV": -5.22, "lower_mark_eV": -5.7, "upper_mark_eV": -4.6}, "Ge 4s": {"electrons_per_atom": 1.5, "centre_eV": -8.52, "lower_mark_eV": -10.6, "upper_mark_eV": -4.2}, "Ge 4p": {"electrons_per_atom": 3.4, "centre_eV": -2.51, "lower_mark_eV": -7.4, "upper_mark_eV": -0.6}}, "states_at_the_fermi_level_per_eV_per_atom": 0.06, "mean_states_per_eV_per_atom_in_ranges_from_the_fermi_level": {"−1.5 to 0 eV": 0.42, "−0.3 to 0 eV": 0.21, "0 to 0.3 eV": 0.2, "0 to 1.5 eV": 0.38}, "shares_at_the_fermi_level_percent": {"Ge 4p": 48, "Ba 5d": 42, "Ge 4s": 2, "Ag 4d": 2, "the rest": 7}, "states_at_the_fermi_level_per_eV_per_atom_of_its_element": {"Ba 5d": 0.075, "Ag 4d": 0.005, "Ge 4s": 0.003, "Ge 4p": 0.057}}, "ground_state": {"method": "r²SCAN", "program": "our DFT code", "energy_above_hull_meV_per_atom": 0, "magnetic_order": "none"}, "notes_on_the_results": {"notes": ["Within 1.5 eV of the Fermi level the density of states, per eV and atom and averaged over about 0.1 eV, is highest (0.98) at the lower end of that range. Within 1.5 eV of the Fermi level it is lowest (0.060) at the Fermi level.", "The remaining notes are on the crystal's structure and ground state.", "The ground state's bands, in r²SCAN, touch or overlap only slightly, and that functional can close a real gap."]}, "run_times": {"this_property": ["Our DFT code, r²SCAN single point with density of states, 2 runs (24 atoms, 5×5×5 k-mesh, 9×9×9 k-mesh for the density of states): 9.3 to 9.4 min each on 16 vCPUs (Intel Xeon).", "Of these, the runs added for the analysis of the shells (methods run: r²SCAN) used 2.5 vCPU-hours.", "Of these, the runs added for the analysis of the Fermi level (methods run: r²SCAN) used 2.5 vCPU-hours.", "A calculation may also rest on runs that weren't added for it."]}}